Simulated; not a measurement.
{"subject": "Segregation of B to the (11-21)[1-100] symmetric tilt boundary of Ru (hcp)", "series": ["Guests at the (11-21)[1-100] symmetric tilt boundary of Ru (hcp), in which the guest changes", "B at the grain boundaries of Ru (hcp), in which the boundary changes", "B at the (11-21)[1-100] symmetric tilt boundary of hcp metals, in which the host changes"], "method": "Plane-wave PAW r²SCAN, at a cutoff of 450 eV, with no spin–orbit coupling, zero-point energy or entropy. The periodic cell has 160 sites and one guest for every 0.84 nm² of the boundary, 9.4 Å from its images. Its size is fixed, and its second boundary, whose atoms are held, is 12.9 Å away. The learned potential PET-MAD proposed forms at the boundary from 58 starts. r²SCAN relaxed 8 of those forms, mostly the likeliest to be lowest. The perfect crystal, in a cell of 96 sites, was searched likewise. The starts had the guest both on sites and in holes, and an atom that it replaces goes to the perfect crystal. A guest beside a vacancy wasn't tried, and a large one may lie lower there. Relaxations ran to 0.015 eV/Å, looser than the program's default, on 5 k-points with a Gaussian smearing of 0.25 eV. Each energy is a single point on 29 k-points, at a smearing of 0.15 eV, with a search for lower electronic states, extrapolated to no smearing. In those the program solves a few k-points and interpolates to the rest, which isn't its default, and the search's trials take a coarser mesh. The other cells' meshes are about as dense. The other methods are such single points on r²SCAN's lowest structures, scaled to their own volume of Ru: PBEsol (360 eV, lengths × 0.9954) and RPBE (360 eV, lengths × 1.0116). Neighbours are an element's atoms up to 1.25 times as far as its nearest. A segregation energy is a form's energy less that of the guest's lowest form in the perfect crystal, so a negative one means that the boundary binds it. Whether the guest would dissolve or precipitate isn't tested.", "known_errors": "In our tests on 14 cases in metals, twice the area moved the lowest segregation energy by 0.04 eV on average (6% of the mean size, and at most 0.20 eV), and the change in the work of separation by 0.05 eV on average (5% of the mean size, and at most 0.39 eV). Harder searches on other potentials found a form over 0.05 eV lower, in the bulk or at the boundary, in none of 40 random cases, and on the faces in 1 of 40.", "lab_check": "This sort missed its lab check, of segregation energies in metals. Differences between guests' enthalpies in one metal were off by 0.43 eV, or 139% of their measured size. The median of three of our higher-energy boundaries stood for a polycrystal. Ours is the lowest site's energy at 0 K, while a measurement is made hot, and averages over many sites.", "clean_boundary": {"method": "r²SCAN", "crystal": "hcp", "disorientation_deg": 35.21, "energy_J_m2": 0.995, "excess_volume_A": 0.05, "work_of_separation_J_m2": 6.13, "roomiest_hole_radius_A": 1.89, "roomiest_hole_radius_in_the_bulk_A": 1.89, "repeat_in_coincidence_cells": 1, "found_by": "A search of 2,897 trials on interatomic potentials, ranked by the learned PET-MAD, varied the grains' slide, the boundary's number of atoms and its repeat, at the crystal's composition. r²SCAN relaxed the lowest candidates, and this is the lowest of those that ended soundly, or the simplest that ties with it."}, "in_the_perfect_crystal": [{"form": "interstitial", "r²SCAN": {"nearest_site_of_the_clean_cell_A": 1.89, "guest_to_neighbours_A": {"Ru": [2.02, 2.02, 2.02, 2.02, 2.02, 2.02]}, "guest_Voronoi_volume_A3": 8.2, "largest_move_of_the_host_A": 0.13, "guest_Bader_charge_e": -0.12}}, {"form": "in place of Ru", "r²SCAN": {"site_without_the_guest": {"neighbours": "12 Ru at a mean 2.67 Å", "Voronoi_volume_A3": 13.5}, "guest_off_that_site_A": 0.63, "guest_to_neighbours_A": {"Ru": [2.19, 2.19, 2.45, 2.46, 2.48, 2.48]}, "guest_Voronoi_volume_A3": 12.8, "largest_move_of_the_host_A": 0.06, "guest_Bader_charge_e": -0.16, "above_the_lowest_eV": 1.07}}], "at_the_boundary": [{"form": "interstitial, 0.3 Å from the plane", "such_places_per_nm2": 9.55, "r²SCAN": {"nearest_site_of_the_clean_cell_A": 1.68, "guest_to_neighbours_A": {"Ru": [1.95, 1.96, 2.05, 2.09, 2.13, 2.17]}, "guest_Voronoi_volume_A3": 8.8, "largest_move_of_the_host_A": 0.27, "guest_Bader_charge_e": -0.04, "segregation_energy_eV": -0.35}}, {"form": "interstitial, 0.9 Å from the plane", "such_places_per_nm2": 9.55, "r²SCAN": {"nearest_site_of_the_clean_cell_A": 1.8, "guest_to_neighbours_A": {"Ru": [1.98, 1.98, 2.04, 2.06, 2.09, 2.11]}, "guest_Voronoi_volume_A3": 8.6, "largest_move_of_the_host_A": 0.29, "guest_Bader_charge_e": -0.09, "segregation_energy_eV": -0.29}}, {"form": "in place of Ru, 0.5 Å from the plane", "such_places_per_nm2": 4.77, "r²SCAN": {"site_without_the_guest": {"neighbours": "12 Ru at a mean 2.70 Å", "Voronoi_volume_A3": 13.7}, "guest_off_that_site_A": 0.66, "guest_to_neighbours_A": {"Ru": [2.27, 2.28, 2.34, 2.43, 2.46, 2.46, 2.49, 2.51]}, "guest_Voronoi_volume_A3": 12.2, "largest_move_of_the_host_A": 0.28, "guest_Bader_charge_e": -0.22, "segregation_energy_eV": -0.07}}, {"form": "in place of Ru, 0.7 Å from the plane", "such_places_per_nm2": 9.55, "r²SCAN": {"site_without_the_guest": {"neighbours": "12 Ru at a mean 2.71 Å", "Voronoi_volume_A3": 13.7}, "guest_off_that_site_A": 0.43, "guest_to_neighbours_A": {"Ru": [2.27, 2.3, 2.33, 2.38, 2.54, 2.55, 2.55, 2.63, 2.81]}, "guest_Voronoi_volume_A3": 12.3, "largest_move_of_the_host_A": 0.35, "guest_Bader_charge_e": -0.19, "segregation_energy_eV": -0.06}}, {"form": "interstitial, on the plane", "such_places_per_nm2": 4.77, "r²SCAN": {"nearest_site_of_the_clean_cell_A": 1.6, "guest_to_neighbours_A": {"Ru": [1.93, 1.93, 2.07, 2.07, 2.35, 2.35]}, "guest_Voronoi_volume_A3": 9.1, "largest_move_of_the_host_A": 0.33, "guest_Bader_charge_e": 0.1, "segregation_energy_eV": -0.06}}, {"form": "in place of Ru, 1.3 Å from the plane (the roomiest site)", "such_places_per_nm2": 9.55, "r²SCAN": {"site_without_the_guest": {"neighbours": "12 Ru at a mean 2.70 Å", "Voronoi_volume_A3": 13.7}, "guest_off_that_site_A": 0.52, "guest_to_neighbours_A": {"Ru": [2.22, 2.29, 2.31, 2.34, 2.36, 2.59, 2.69]}, "guest_Voronoi_volume_A3": 12.4, "largest_move_of_the_host_A": 0.42, "guest_Bader_charge_e": -0.16, "segregation_energy_eV": -0.05}}], "lowest_form": {"segregation_energy_eV": {"r²SCAN": -0.35, "PBEsol": -0.35, "RPBE": -0.32}, "agreement": "The methods agree on the sign. In r²SCAN, PBEsol and RPBE the boundary binds the guest. They span 0.03 eV, or 9% of the largest."}, "cohesion": {"method": "The cell is parted at the weakest cut that was found for the clean boundary (others may be as weak) by 13 Å of vacuum, with a dipole correction, and relaxed. The change in the work of separation is the guest's energy on the faces less that in its lowest form at the boundary (Rice and Wang's measure), so a positive one strengthens it and a negative one embrittles it. This is ideal brittle parting, with no plasticity, and it matters only as far as the guest gathers there. r²SCAN relaxed 3 of the potential's forms on the faces.", "lab_check": "This sort passed its lab check, of the sign of a guest's effect on cohesion in metals. Most of those measurements are loose, and the size of the change is unchecked.", "doubts": ["Some of these results are doubtful; see the notes after them."], "with_the_guest_in_its_lowest_form_on_or_just_under_either_face": {"form": "in place of Ru, 0.6 Å beneath the outermost plane of a face, though open to the vacuum", "r²SCAN": {"site_without_the_guest": {"neighbours": "6 Ru at a mean 2.59 Å"}, "guest_off_that_site_A": 0.73, "guest_to_neighbours_A": {"Ru": [2.11, 2.12, 2.16, 2.23]}, "largest_move_of_the_host_A": 0.1, "guest_Bader_charge_e": -0.19, "change_in_work_function_eV": 0.09, "segregation_energy_eV": -1.9}, "change_in_work_of_separation_eV_per_guest": {"r²SCAN": -1.55, "PBEsol": -1.65, "RPBE": -1.32}, "at_this_coverage": {"r²SCAN": {"J_m2": -0.3, "percent_of_the_clean_work": -4.8}}, "agreement": "The methods agree on the sign. In r²SCAN, PBEsol and RPBE it lowers the work of separation of the boundary. They span 0.33 eV, or 20% of the largest."}, "with_the_guest_left_where_that_cut_finds_it": {"form": "added, 0.2 Å beyond the outermost plane of a face", "r²SCAN": {"guest_to_neighbours_A": {"Ru": [2.0, 2.02, 2.19, 2.22]}, "largest_move_of_the_host_A": 0.15, "guest_Bader_charge_e": -0.02, "change_in_work_function_eV": 0.14, "segregation_energy_eV": -1.62}, "change_in_work_of_separation_eV_per_guest": {"r²SCAN": -1.27, "PBEsol": -1.3, "RPBE": -1.08}, "at_this_coverage": {"r²SCAN": {"J_m2": -0.24, "percent_of_the_clean_work": -4.0}}, "agreement": "The methods agree on the sign. In r²SCAN, PBEsol and RPBE it lowers the work of this parting, which isn't the easiest. They span 0.22 eV, or 17% of the largest."}, "notes_on_the_results": {"doubts": ["In r²SCAN, on the faces, the cell without the guest is magnetic, which may be an artefact."]}}, "structure": {"about": "The lowest form at the boundary, relaxed in r²SCAN, in Å, from the guest outwards. The boundary is normal to z.", "cell": [[9.367, 0.0, 0.0], [-4.684, 8.943, 0.0], [0.0, 0.0, 25.881]], "atoms": "B 0.00 0.00 0.00; Ru -0.88 -1.26 1.19; Ru 0.54 1.50 -1.14; Ru -0.40 -1.17 -1.64; Ru 0.78 0.91 1.71; Ru 1.94 -0.78 -0.38; Ru -1.64 1.35 0.43; Ru -2.93 -0.81 -0.30; Ru -1.89 0.93 -2.26; Ru 1.61 -1.54 2.34; Ru 0.75 -3.12 0.42; Ru -1.56 0.50 2.99; Ru 3.13 1.33 0.45; Ru 0.42 0.55 -3.57; Ru 2.81 0.94 -2.27; Ru -0.62 3.68 -0.26; Ru -1.86 -3.12 -0.99; Ru 1.95 -1.49 -2.92; Ru 1.61 3.33 1.01; Ru -0.74 2.95 2.33; Ru -3.10 -1.54 2.36; Ru -0.77 -1.96 3.65; Ru 0.46 -3.55 -2.25; Ru -0.42 3.01 -2.95; Ru 3.95 -1.12 1.08; Ru -2.73 -1.49 -2.91; Ru -1.60 -3.64 1.69; Ru 2.01 3.44 -1.68; Ru 0.80 0.09 4.26; Ru 3.12 0.51 2.98; Ru -3.91 0.90 1.66; Ru 2.85 -3.12 -1.02; Ru -4.19 1.36 -1.01; Ru -0.35 -1.91 -4.21; Ru -2.73 3.38 -1.65; Ru -3.07 3.38 1.05; Ru 1.58 2.54 3.63; Ru 4.29 -1.08 -1.65; Ru 3.10 -3.57 1.67; Ru 0.79 -3.97 2.96; Ru -1.92 0.11 -4.84; Ru 1.98 2.57 -4.20; Ru -3.11 2.53 3.61; Ru -0.76 2.12 4.92; Ru -4.24 0.54 -3.55; Ru 2.76 0.12 -4.84; Ru -2.70 2.56 -4.19; Ru -1.90 -3.92 -3.57; Ru 1.57 -2.35 4.91; Ru 3.91 -1.95 3.62; Ru -3.89 0.09 4.27; Ru -1.55 -0.32 5.56; Ru -0.36 2.15 -5.50; Ru 2.76 -3.92 -3.56; Ru 0.42 -0.29 -6.15; Ru 5.41 -3.14 0.43; Ru -3.11 -2.36 4.92; Ru 1.98 -2.33 -5.50; Ru 4.32 -1.91 -4.19; Ru -1.55 -4.39 4.27; Ru 3.14 -0.32 5.56; Ru -5.27 3.68 -0.27; Ru 0.42 -4.35 -4.85; Ru -2.71 -2.32 -5.50; Ru -5.08 2.99 -2.92; Ru -5.41 2.94 2.35; Ru 1.58 1.71 6.19; Ru 5.14 -3.54 -2.24; Ru -0.76 -2.76 6.21; Ru 3.14 -4.39 4.26; Ru 0.80 -0.72 6.83; Ru 0.79 4.15 5.56; Ru -3.10 1.71 6.19; Ru 1.97 1.74 -6.78; Ru -0.37 -2.73 -6.77; Ru 5.47 -3.98 2.96; Ru -4.27 -0.29 -6.14; Ru -2.71 1.73 -6.77; Ru -0.76 1.31 7.47; Ru -5.44 2.11 4.91; Ru -1.92 4.17 -6.14; Ru -1.92 -0.70 -7.41; Ru -5.05 2.14 -5.49; Ru 3.92 -2.76 6.19; Ru -3.89 -0.72 6.83; Ru 2.76 -0.70 -7.41; Ru -1.55 3.75 6.83; Ru -3.89 4.15 5.56; Ru -0.37 1.33 -8.05; Ru 1.59 -3.16 7.47; Ru 5.10 -4.35 -4.85; Ru 0.42 3.77 -7.41; Ru -1.54 -1.13 8.12; Ru 4.31 -2.73 -6.78; Ru 3.93 1.31 7.47; Ru 3.15 -1.13 8.12; Ru 0.41 -1.12 -8.70; Ru 0.80 3.34 8.12; Ru 1.97 -3.15 -8.05; Ru 1.58 0.90 8.77; Ru -2.71 -3.14 -8.05; Ru -4.27 3.77 -7.41; Ru -3.10 0.90 8.77; Ru -0.76 -3.57 8.77; Ru -1.93 3.36 -8.70; Ru 0.80 -1.55 9.41; Ru -5.05 1.33 -8.05; Ru -3.88 3.34 8.12; Ru 1.97 0.91 -9.35; Ru 2.75 3.36 -8.70; Ru -2.71 0.91 -9.35; Ru -6.61 4.18 -6.14; Ru -1.54 2.92 9.41; Ru -6.23 3.75 6.83; Ru -0.37 -3.56 -9.35; Ru -0.72 0.48 10.05; Ru 5.09 -1.11 -8.70; Ru 3.93 -3.57 8.77; Ru 6.27 -3.16 7.48; Ru -1.93 -1.54 -9.99; Ru 3.14 2.92 9.41; Ru 0.41 2.93 -9.99; Ru 2.75 -1.54 -9.99; Ru -0.41 0.48 -10.63; Ru 3.96 0.48 10.05; Ru 4.31 -3.56 -9.35; Ru 1.62 -3.99 10.05; Ru -1.57 -1.94 10.71; Ru 5.48 -1.55 9.41; Ru 0.77 2.53 10.71; Ru -4.27 2.93 -9.99; Ru 3.11 -1.94 10.71; Ru 1.62 0.08 11.31; Ru 0.44 -1.94 -11.29; Ru 4.28 0.48 -10.63; Ru 1.94 -3.99 -10.63; Ru -3.91 2.53 10.71; Ru -3.06 0.08 11.31; Ru -1.90 2.53 -11.29; Ru 2.79 2.53 -11.29; Ru 1.94 0.08 -11.89; Ru -0.72 -4.40 11.31; Ru 0.75 -2.37 11.93; Ru -2.75 0.08 -11.89; Ru -1.60 2.10 11.93; Ru 3.09 2.10 11.93; Ru 6.30 -3.99 10.05; Ru 5.13 -1.94 -11.29; Ru -0.56 -0.23 12.65; Ru -0.41 -4.40 -11.89; Ru 0.47 2.10 -12.51; Ru 3.96 -4.40 11.31; Ru -1.87 -2.37 -12.51; Ru 2.81 -2.37 -12.51; Ru 6.62 -3.99 -10.63; Ru 4.12 -0.23 12.65; Ru 5.43 -2.37 11.93; Ru -4.21 2.10 -12.51; Ru 4.28 -4.40 -11.89; Ru 1.78 4.24 12.65; Ru -2.91 4.24 12.65"}, "run_times": ["relaxations with the learned potential PET-MAD, which propose the guest's sites, 4 runs (96 to 160 atoms): 93 to 333 s each on 16 vCPUs (AMD EPYC, Intel Xeon).", "r²SCAN relaxation, 3 runs (96 to 97 atoms): 79 to 144 s each on 8 vCPUs (AMD EPYC).", "r²SCAN single point, with a search for lower electronic states, in the DFT code, 3 runs (96 to 97 atoms): 659 to 976 s each on 8 vCPUs (AMD EPYC).", "PBEsol stresses of the perfect crystal, for its lattice, in the DFT code (2 atoms): 13 s on 16 vCPUs (AMD EPYC).", "PBEsol single point, with a search for lower electronic states, in the DFT code, 2 runs (96 to 97 atoms): 295 to 452 s each on 8 vCPUs (AMD EPYC).", "RPBE stresses of the perfect crystal, for its lattice, in the DFT code (2 atoms): 13 s on 16 vCPUs (AMD EPYC).", "RPBE single point, with a search for lower electronic states, in the DFT code, 2 runs (96 to 97 atoms): 255 to 383 s each on 8 vCPUs (AMD EPYC).", "r²SCAN relaxation, 6 runs (160 to 161 atoms): 11 to 89 s each on one H200.", "r²SCAN relaxation, 7 runs (160 to 161 atoms): 348 to 547 s each on 16 vCPUs (AMD EPYC).", "r²SCAN single point, with a search for lower electronic states, in the DFT code, 9 runs (160 to 161 atoms): 58 to 249 s each on one H200.", "PBEsol single point, with a search for lower electronic states, in the DFT code, 3 runs (160 to 161 atoms): 25 to 104 s each on one H200.", "RPBE single point, with a search for lower electronic states, in the DFT code, 2 runs (160 to 161 atoms): 31 to 42 s each on one H200.", "RPBE single point, with a search for lower electronic states, in the DFT code, 3 runs (160 to 161 atoms): 30 to 58 s each on one H100.", "r²SCAN relaxation, in which at least one calculation stopped for want of memory, 5 runs: 1,706 to 6,213 s each on 16 vCPUs (AMD EPYC, Intel Xeon).", "r²SCAN relaxation, 4 runs (159 to 161 atoms): 40 to 154 s each on one H100.", "r²SCAN relaxation, 4 runs (160 to 161 atoms): 1,202 to 4,894 s each on 32 vCPUs (AMD EPYC, Intel Xeon).", "r²SCAN single point, with a search for lower electronic states, in the DFT code (160 atoms): 308 s on one H100.", "r²SCAN single point, with a search for lower electronic states, in the DFT code, 5 runs (160 to 161 atoms): 3,176 to 10,289 s each on 32 vCPUs (AMD EPYC, AMD EPYC 9755, Intel Xeon).", "PBEsol single point, with a search for lower electronic states, in the DFT code, 2 runs (160 to 161 atoms): 42 to 56 s each on one H100."]}